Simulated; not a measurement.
{"formula": "BaPt2As2", "space_group": "C2/m", "property": "orbital make-up of the electronic states", "method": {"name": "r²SCAN, with Löwdin's projections of the states", "program": "our DFT code", "known_error": "In our tests on 61 crystals, our DFT code and VASP agreed within 0.05 eV on a centre and 1 point on a share nine times in ten, but another choice of orbitals often changes a share by 10 to 60% of itself, and typically moves a centre by 0.1 eV, or by 0.3 for an early metal's d and 0.7 for a metal's p."}, "notes": ["Our DFT code projects the states on free atoms' orbitals, made orthogonal by Löwdin's method, and our own script averages over energy, so counts and shares are approximate.", "A shell's centre is the mean energy of the middle 80% of its filled states, over all its element's atoms, and its marks are the means around their 10% and 90% points. Its count includes its share of the bonds, so a formally empty shell has one too.", "Energies are from the Fermi level, and states are counted down to −12 eV, or −17 for Ba 5p, As 4s and As 4p. A shell may have gaps between its marks, so its centre is a mean and needn't be a level. Weight in a distant band can pull a mark far out, and the centre too.", "Densities of states are of both spins, and are converged to about 5%, except beside narrow peaks and in dips. Those at the Fermi level are averaged over about 0.1 eV, so beside a steep edge they take in its tail.", "The rest of the states lies in shells that aren't named, such as most elements' outer s, or in no orbital, as between the atoms. Most metals' empty p shells aren't projected on, so their neighbours' counts and shares take in part of that weight.", "The empty d shell of Ba is projected on for the shares, and not for the counts.", "The d shell of Ba is wide enough to take in part of the neighbours' states, so its weight at the Fermi level can be too high.", "These states are calculated without spin–orbit coupling, which would split Ba 5p and Pt 5d."], "caution": "The crystal's structure or ground state is in some doubt; see the notes after the results.", "values": {"filled_shells": {"Ba 5p": {"electrons_per_atom": 6.0, "centre_eV": -13.88, "lower_mark_eV": -14.1, "upper_mark_eV": -13.1}, "Pt 5d": {"electrons_per_atom": 9.0, "centre_eV": -3.46, "lower_mark_eV": -5.6, "upper_mark_eV": -1.5}, "As 4s": {"electrons_per_atom": 1.8, "centre_eV": -11.19, "lower_mark_eV": -13.0, "upper_mark_eV": -4.1}, "As 4p": {"electrons_per_atom": 3.8, "centre_eV": -3.66, "lower_mark_eV": -6.6, "upper_mark_eV": -0.7}}, "states_at_the_fermi_level_per_eV_per_atom": 0.061, "mean_states_per_eV_per_atom_in_ranges_from_the_fermi_level": {"−1.5 to 0 eV": 0.54, "−0.3 to 0 eV": 0.089, "0 to 0.3 eV": 0.19, "0 to 1.5 eV": 0.35}, "shares_at_the_fermi_level_percent": {"Ba 5d": 35, "As 4p": 32, "Pt 5d": 19, "the rest": 13}, "states_at_the_fermi_level_per_eV_per_atom_of_its_element": {"Ba 5d": 0.11, "Pt 5d": 0.029, "As 4s": 0.001, "As 4p": 0.049}}, "structure": {"cell": {"a": 11.379, "b": 4.737, "c": 4.71, "beta": 107.51}, "sites": [["Ba", "2a", 0, 0, 0], ["Pt", "4i", 0.2368, 0, 0.6565], ["As", "4i", 0.315, 0, 0.2145]], "relaxed_in": "r²SCAN", "starting_structure": "a guess, made by putting other elements into another crystal's structure, and relaxing or resizing it with learned potentials"}, "ground_state": {"method": "r²SCAN", "program": "our DFT code", "energy_above_hull_meV_per_atom": 59, "magnetic_order": "none"}, "notes_on_the_results": {"notes": ["Within 1.5 eV of the Fermi level the density of states, per eV and atom and averaged over about 0.1 eV, is highest (0.85) at −1.20 eV. Within 1.5 eV of the Fermi level it is lowest (0.043) at −0.10 eV.", "The remaining notes are on the crystal's structure and ground state.", "The ground state's bands, in r²SCAN, touch or overlap only slightly, and that functional can close a real gap."]}, "run_times": {"this_property": ["Our DFT code, r²SCAN single point with density of states, 2 runs (5 atoms, 8×8×8 k-mesh, 15×15×15 k-mesh for the density of states): 17 to 21 s each on 16 vCPUs (AMD EPYC).", "Of these, the runs added for the analysis of the shells (methods run: r²SCAN) used 5.6 vCPU-minutes.", "Of these, the runs added for the analysis of the Fermi level (methods run: r²SCAN) used 4.5 vCPU-minutes.", "A calculation may also rest on runs that weren't added for it."]}}